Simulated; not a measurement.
{"formula": "KRaGdWO6", "space_group": "F-43m", "property": "Bader charges", "method": {"name": "r²SCAN, with Bader's analysis of the density", "program": "our DFT code", "known_error": "In our tests on over 100 crystals, our DFT code's and VASP's mean charges of an element differed by 0.01 e in the median, and by about 0.3 e at most, in perchlorates, where our DFT code's match a calculation with all the electrons."}, "notes": ["A Bader charge is not an oxidation state: in a salt it's usually smaller, and in an alloy it also counts how the atoms share the space.", "Our own script averages the atoms' charges, and gives any maximum of the density on a bond between two like atoms of a non-metal or metalloid to those atoms.", "The values leave out spin–orbit coupling.", "The remaining notes are on the crystal's structure and ground state.", "Nearly all the compounds of Ra from which the hull is built are copies of like elements' compounds, so a missing competing phase is likelier than usual.", "The gap in r²SCAN is typically 20 to 30% too narrow, by our tests.", "r²SCAN can choose the wrong magnetic order, or give one to a crystal that really has none."], "caution": "The crystal's structure or ground state is in some doubt; see the notes after the results.", "values": {"mean_charges_e": {"K": 0.85, "Ra": 1.64, "Gd": 2.16, "W": 3.15, "O": -1.3}, "mean_basin_volumes_Å3": {"K": 17.8, "Ra": 25.3, "Gd": 14.2, "W": 8.6, "O": 14.1}}, "structure": {"cell": {"a": 8.445}, "sites": [["K", "4a", 0, 0, 0], ["Ra", "4b", 0.5, 0.5, 0.5], ["Gd", "4c", 0.25, 0.25, 0.25], ["W", "4d", 0.75, 0.75, 0.75], ["O", "24g", 0.5215, 0.25, 0.25]], "relaxed_in": "r²SCAN", "starting_structure": "a guess, made by putting other elements into another crystal's structure, with its cell estimated from like compounds, by learned potentials and a fit to DFT's volumes"}, "ground_state": {"method": "r²SCAN", "program": "our DFT code", "energy_above_hull_meV_per_atom": 0, "magnetic_order": "ferromagnetic", "kind_of_order_is_decided_in_this_method": false}, "notes_on_the_results": {"notes": ["The remaining notes are on the crystal's structure and ground state.", "The magnetic order is undecided, since the lowest states are too close to rank with confidence.", "The gap depends on the order: in r²SCAN and on the same k-points, another state, with opposed spins and no net moment, has a gap that is 0.08 eV wider."]}, "run_times": {"this_property": ["Our DFT code, r²SCAN single point with Bader charges (10 atoms, 8×8×8 k-mesh, spin-polarised): 71 s on 4 vCPUs (Intel Xeon)."]}}